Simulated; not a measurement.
{"film": "amorphous In–Ga–Zn oxide (In:Ga:Zn = 5:1:3)", "defect": "one added Cl", "series": "Added Cl atoms in amorphous In–Ga–Zn oxide (In:Ga:Zn = 5:1:3), from site to site", "method": "Plane-wave PAW DFT in our DFT code, at the one k-point (¼, ¼, ¼) and at the film's own fixed lattice. r²SCAN found the structures, with the middle of a smooth cutoff at 330 eV in the searches and then at 540 eV. HSE06, DD-PBE0 and HISS are single points at those structures, at 510 eV. DD-PBE0 has 1/ε∞ = 0.255 of exact exchange, by the film's calculated ε∞, and HISS is a double range-separated hybrid. An even number of electrons was relaxed without spin, and then tested for a lower magnetic state in r²SCAN, but not in the hybrids. \"HSE06, relaxed\" is no single point, but has each structure converged again in HSE06. At each charge DFT relaxed starting structures about the site. Where a first round of those gave a form of the wanted sort, with an even number of electrons, a learned potential proposed more. The lowest form of that sort was taken, which needn't be the lowest in the cell. Where hops were searched, it then settled, step by step, into any lower minimum that it reaches with its charge kept, either over less than 0.2 eV or, if that minimum is no hop away, by a way no higher than its lowest hop. The film wasn't annealed about it. Only the ion Cl⁻ was searched, between the film's atoms or in the place of an O that it pushes out. The first starts lay within about 3.5 Å of the chosen O, and were followed wherever they relaxed to. A hop moves the defect by over 1.5 Å, or changes which anions are bonded to each other. It keeps its charge all the way, and in r²SCAN has a barrier back of at least 0.15 eV. Ways on which the charge leaves for a band weren't aimed at, and don't count. A move of under 2.5 Å counts only if the ion both loses a metal and gains one. Changing places with an O was hardly searched. A hop may only cross the void that it's in, and leaving that can take several times as much, so the lowest doesn't show how mobile it is. A hop's barrier is r²SCAN's highest saddle over the start, with no zero-point energy or correction for images. Where it has several, those within 0.1 eV of that one were tested too, and some lower ones, as where its prefactor is large. Its rate adds the waiting time over any of them that lengthens the wait by a quarter or more in some method. An untested one may still be the slowest. A rate is along that one way, and counts no time in any minimum but the start. A hop's end may fall further. A single hop may be undone, so these aren't the activation energies of diffusion. Climbing-image nudged elastic bands (NEBs) ran towards the likeliest neighbouring minima. A saddle was sought at each hump, and any that converged was relaxed down both sides, until saddles, or NEBs with no hump, joined the two ends, or a few rounds had run. The lowest hops found are given, with each sort of end in turn. Rates are from harmonic transition-state theory with quantum modes and no thermal expansion, times Skodje and Truhlar's tunnelling factor for a parabolic barrier. A prefactor is one saddle's rate divided by exp(−barrier/kT), so it includes the zero-point energy, which the barrier leaves out. Every method's rate has r²SCAN's prefactor, in which any other mode within 15 cm⁻¹ of zero counts as 15. The modes are the whole cell's, at the lower cutoff. Structures and charges are r²SCAN's. A way that was still unjoined after a few rounds of NEBs was dropped, unless those put it under every joined hop, in which case more were run. In, Ga and Zn count as bonded to O, F or N within 2.65, 2.35 and 2.5 Å, and to Cl within 0.35 more. Two anions are bonded within 2.1 Å, or 2.3 with Cl. A metal's count of O leaves out an added O₂. Its bond to O is broken or made if it passes that length by 0.15 Å on both sides.", "film's_making": "The film is modelled by 6 cubic, periodic and stoichiometric cells of 168 atoms, with no surface and no hydrogen of their own. A learned potential cooled each from a melt, at 10 K/ps from 1,900 to 700 K, at no pressure. 2 more of this film's cells were dropped for beginning to crystallise. r²SCAN relaxed the cells to zero pressure, though a cube keeps a shear stress of about 1 GPa, and aged them: it put a vacancy (neutral, and +2) or a proton at each O, or a hydride beside each metal atom, relaxed, undid that and relaxed again, and kept any form that was over 0.04 eV lower with no O–O or metal–metal bond. A wider search can still find lower ones. A sputtered or ALD film isn't made so, and its structure may differ.", "known_errors": "At 14 sites of seven such defects in two compositions, r²SCAN's search was repeated with about twice the starts and paths. Two, of F and Cl in an O's place, found lower starts and hadn't ended. Of the others' 14 lowest barriers, eight stayed within 0.05 eV, and six fell, by 3 to 23%, so a lower hop is often missed. Converged again in cells four times as large, in r²SCAN at the lower cutoff, 13 barriers moved by 0.06 eV (root mean square; 4% of their mean), and one of them by about 20%. Another, which moves 26 atoms, didn't converge there. At the same structures, 94 r²SCAN barriers, none of them O₂'s, differed in VASP by 0.05 eV (root mean square; 4% of their mean), and the oxide ion's by 9%. Against the RPA at the same structures, 131 barriers of F, Cl, N₂ and the oxide ion differed by 8% in r²SCAN, 4% in HSE06, 5% in DD-PBE0 and 14% in HISS (root mean squares, over their mean of 1.3 eV). These defects' prefactors weren't tested, and nor was the harmonic approximation.", "lab_check": "We know of no measured barrier or rate that is surely this defect's, so these values are unchecked.", "cell": {"atoms": "In40 Ga8 Zn24 O96", "side_Å": 12.97, "film's_density_g/cm³": 6.31}, "site": "cell 5, site 83, an O that was chosen at random, apart from its cell's others", "charges": [{"charge": "−1", "start": {"it_is": "a chloride ion", "its_anions": [{"atom": "Cl", "its_metals_(and_how_many_O_each_has)": "Zn at 2.32 Å (3 O), In at 2.64 Å (4 O), Zn at 2.69 Å (4 O), Zn at 2.76 Å (4 O)", "Bader_charge_e": -0.67}]}, "search": "63 relaxations at neighbouring places, 80 NEBs and 47 saddles, some of which may be the same", "hops": [{"hop": "Cl moves to another place", "its_move_Å": 2.7, "its_metals": {"kept": "Zn", "lost": "InZn2", "gained": "InZn2"}, "saddles_on_the_way": 4, "film's_change": {"furthest_move": "Cl by 2.70 Å", "move_over_0.5_Å": "1 Cl, 6 O, 2 In and 2 Zn", "bonds_broken": "7 In–O and 3 Zn–O", "bonds_made": "6 In–O, 1 Ga–O and 3 Zn–O"}, "saddle": {"its_unstable_mode_moves_most": "Cl", "its_anions": [{"atom": "Cl", "its_metals_(and_how_many_O_each_has)": "Zn at 2.39 Å (4 O), Zn at 2.61 Å (4 O), Zn at 2.79 Å (3 O)", "Bader_charge_e": -0.67}], "atoms_within_3.5_Å_of_the_moving_Cl_xyz": "Cl 0.00 0.00 0.00; Zn -0.76 0.32 -2.24; Zn -2.12 1.46 0.47; Zn 2.55 -0.46 1.04; O 1.56 -2.05 1.17; O 0.82 -1.29 -2.42; O -1.10 1.82 2.08; O -2.52 1.02 -1.35; In -0.07 -2.76 -1.29; O 2.14 1.03 2.34; In 0.80 2.53 2.05; O -1.06 -1.47 2.85; O -0.29 2.17 -2.58; Zn -2.30 -2.05 1.61", "imaginary_wavenumber_cm⁻¹": 84}, "end": {"it_is": "a chloride ion", "its_anions": [{"atom": "Cl", "its_metals_(and_how_many_O_each_has)": "Zn at 2.44 Å (3 O), Zn at 2.47 Å (4 O), In at 2.59 Å (4 O), Zn at 2.84 Å (3 O)", "Bader_charge_e": -0.64}]}, "end_over_the_start_eV": {"r²SCAN": 1.56, "HSE06": 1.4, "DD-PBE0": 1.4, "HISS": 1.28}, "barrier_eV": {"r²SCAN": 1.77, "HSE06": 1.65, "DD-PBE0": 1.65, "HISS": 1.59}, "barrier's_range_across_methods": {"eV": 0.17, "percent_of_their_mean": 10}, "zero-point_change_eV": 0.08, "rates": {"100 °C": {"prefactor_THz": 0.32, "log10_of_the_rate_per_second": {"r²SCAN": -12.4, "HSE06": -10.8, "DD-PBE0": -10.8, "HISS": -10.0}, "range_in_decades": 2.3}, "250 °C": {"prefactor_THz": 0.48, "log10_of_the_rate_per_second": {"r²SCAN": -5.4, "HSE06": -4.3, "DD-PBE0": -4.3, "HISS": -3.7}, "range_in_decades": 1.7}, "400 °C": {"prefactor_THz": 0.56, "log10_of_the_rate_per_second": {"r²SCAN": -1.5, "HSE06": -0.6, "DD-PBE0": -0.6, "HISS": -0.2}, "range_in_decades": 1.3}}, "notes": ["At the end, relaxing in HSE06 led to another structure, with a move of 0.8 Å, so that has no value."]}, {"hop": "Cl moves to another place", "its_move_Å": 3.35, "its_metals": {"kept": "In", "lost": "Zn3", "gained": "InZn"}, "saddles_on_the_way": 4, "film's_change": {"furthest_move": "Cl by 3.35 Å", "move_over_0.5_Å": "1 Cl, 8 O, 2 Zn and 1 In", "bonds_broken": "5 In–O and 4 Zn–O", "bonds_made": "6 In–O, 1 Ga–O and 4 Zn–O"}, "saddle": {"its_unstable_mode_moves_most": "Cl", "its_anions": [{"atom": "Cl", "its_metals_(and_how_many_O_each_has)": "Zn at 2.49 Å (4 O), Zn at 2.56 Å (3 O), Zn at 2.62 Å (4 O), Zn at 2.66 Å (4 O), In at 2.85 Å (5 O)", "Bader_charge_e": -0.68}], "atoms_within_3.5_Å_of_the_moving_Cl_xyz": "Cl 0.00 0.00 0.00; Zn -2.43 -0.53 0.04; Zn 1.91 -1.28 1.11; Zn -0.65 -0.81 -2.41; Zn 0.29 2.28 -1.34; O 1.03 -0.32 2.53; In 1.19 1.67 1.99; O -1.76 -1.97 -1.18; O 0.36 2.85 0.53; O -0.77 1.15 -2.60; O 0.84 -2.10 -2.15; O 1.06 -2.99 1.06", "imaginary_wavenumber_cm⁻¹": 46}, "end": {"it_is": "a chloride ion", "its_anions": [{"atom": "Cl", "its_metals_(and_how_many_O_each_has)": "Zn at 2.29 Å (3 O), In at 2.55 Å (5 O), In at 2.84 Å (5 O)", "Bader_charge_e": -0.64}]}, "end_over_the_start_eV": {"r²SCAN": 1.52, "HSE06": 1.33, "DD-PBE0": 1.33, "HISS": 1.12}, "barrier_eV": {"r²SCAN": 2.16, "HSE06": 2.04, "DD-PBE0": 2.05, "HISS": 2.03}, "barrier's_range_across_methods": {"eV": 0.12, "percent_of_their_mean": 6}, "zero-point_change_eV": 0.06, "rates": {"100 °C": {"prefactor_THz": 0.18, "log10_of_the_rate_per_second": {"r²SCAN": -17.9, "HSE06": -16.4, "DD-PBE0": -16.5, "HISS": -16.2}, "range_in_decades": 1.7}, "250 °C": {"prefactor_THz": 0.23, "log10_of_the_rate_per_second": {"r²SCAN": -9.4, "HSE06": -8.3, "DD-PBE0": -8.4, "HISS": -8.2}, "range_in_decades": 1.2}, "400 °C": {"prefactor_THz": 0.26, "log10_of_the_rate_per_second": {"r²SCAN": -4.8, "HSE06": -3.9, "DD-PBE0": -3.9, "HISS": -3.8}, "range_in_decades": 0.9}}, "notes": ["Much of the cell rearranges on the way, so its barrier and prefactor may depend strongly on the cell's size."]}], "barriers_of_the_other_hops_that_were_found,_in_r²SCAN_at_the_lower_cutoff_eV": [2.5, 2.68, 2.88, 2.89, 3.18, 3.26], "notes": ["While its hops were searched, it settled 0.25 eV under the first search's lowest form, in r²SCAN, and they start from there.", "At the start, relaxing in HSE06 led to another structure, with a move of 0.5 Å, so that has no value."]}], "note_on_the_runs": "A run of rough relaxations has up to four, with the time of all and the steps of the longest.", "run_times": ["rough r²SCAN relaxations of a search, in our DFT code, 18 runs (169 atoms): 139 to 1,399 s each on 4 vCPUs (AMD EPYC, AMD EPYC 9755, Intel Xeon).", "rough r²SCAN bands, with their saddles and descents, in our DFT code, 80 runs (169 atoms): 178 to 4,980 s each on 4 vCPUs (AMD EPYC, AMD EPYC 9755, Intel Xeon).", "r²SCAN saddle search and single point, in our DFT code, 2 runs (169 atoms): 443 to 471 s each on 8 vCPUs (AMD EPYC 9755, Intel Xeon).", "single points in HSE06, DD-PBE0, HISS, with the search for lower states, in our DFT code, 4 runs (169 atoms): 40 to 50 s each on one H100.", "HSE06 saddle search and single point, in our DFT code, 2 runs (169 atoms): 30 to 38 s each on one H100.", "r²SCAN relaxation and single point, in our DFT code, 2 runs (169 atoms): 263 to 378 s each on 8 vCPUs (AMD EPYC 9755, Intel Xeon).", "HSE06 relaxation and single point, in our DFT code, 2 runs (169 atoms): 26 to 33 s each on one H100.", "the whole cell's rough r²SCAN force constants, by finite differences, in our DFT code, 3 runs (169 atoms): 193 to 218 s each on one H100."]}